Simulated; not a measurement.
{"formula": "Mg4Pt7Si6", "space_group": "Im-3m", "property": "Bader charges", "method": {"name": "r²SCAN, with Bader's analysis of the density", "program": "our DFT code", "known_error": "In our tests on over 100 crystals, our DFT code's and VASP's mean charges of an element differed by 0.01 e in the median, and by about 0.3 e at most, in perchlorates, where our DFT code's match a calculation with all the electrons."}, "notes": ["Sites are numbered by element in the order of the structure's list, and are given only where an element's atoms differ by 0.05 e or more.", "A Bader charge is not an oxidation state: in a salt it's usually smaller, and in an alloy it also counts how the atoms share the space.", "Our own script averages the atoms' charges, and gives any maximum of the density on a bond between two like atoms of a non-metal or metalloid to those atoms.", "Electrons between the atoms, as in an electride, count as an atom's unless the density has a maximum there.", "The values leave out spin–orbit coupling."], "values": {"mean_charges_e": {"Mg": 1.67, "Pt": -1.53, "Si": 0.67}, "charges_of_unlike_sites_e": {"Pt1": -1.32, "Pt2": -1.56}, "mean_basin_volumes_Å3": {"Mg": 5.5, "Pt": 22.3, "Si": 13.7}}, "structure": {"cell": {"a": 8.046}, "sites": [["Mg", "8c", 0.25, 0.25, 0.25], ["Pt", "2a", 0, 0, 0], ["Pt", "12d", 0.25, 0, 0.5], ["Si", "12e", 0.3192, 0, 0]], "relaxed_in": "r²SCAN", "starting_structure": "a guess, made by putting other elements into another crystal's structure, and relaxing or resizing it with learned potentials"}, "ground_state": {"method": "r²SCAN", "program": "our DFT code", "energy_above_hull_meV_per_atom": 0, "magnetic_order": "none"}, "notes_on_the_results": {"notes": ["The remaining notes are on the crystal's structure and ground state.", "Spin–orbit coupling takes the ground state's density of states at the Fermi level from 0.13 to 0.18 per eV per atom."]}, "run_times": {"this_property": ["Our DFT code, r²SCAN single point with Bader charges (17 atoms, 7×7×7 k-mesh): 37 s on 4 vCPUs (AMD EPYC)."]}}